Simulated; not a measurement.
{"formula": "CaNbF6", "space_group": "P-1", "property": "phonon spectrum", "method": {"name": "harmonic phonons by finite displacements in r²SCAN", "program": "The DFT code for the forces and phonopy 4.13 for the dynamical matrices, with our own scripts for the force constants, their interpolation and the sums", "known_error": "In our tests of r²SCAN on magnetic insulators, mostly with a U, the highest optical frequency at Γ, without any longitudinal shift, was typically 1% from the measured one and at worst 35% (17 crystals), and the entropy, which lacks the spins' part, up to 22% too low (4). Those tests had phonopy's usual interpolation, and not this one, which hasn't been tested against measurement. It's least sure for the softest sound waves, which it can make too stiff or too soft, and so for the displacements, above all in layers, chains or molecules."}, "notes": ["The force constants are from frozen waves at 8 distinct wavevectors, on a superlattice that is at least 11 Å across. 3 further waves were calculated apart, and the interpolation doesn't use them.", "The LO–TO splitting is from Born charges and ε∞ found by perturbation theory with PBEsol+U, on the crystal as relaxed in PBEsol+U, with a U of 3.5 eV on Nb, so the longitudinal modes and the highest frequency are less sure than the rest.", "The optical frequencies at Γ are without the shift of the longitudinal modes.", "The sums over the modes are given whether or not the crystal survives to each temperature, and leave out anharmonicity, thermal expansion and the spins' part.", "An instability between the calculated wavevectors could be missed, as could a weak one to a uniform strain.", "The Debye temperature is that of a Debye spectrum with the same mean frequency, and can lie far from the usual one, which rests on the sound waves.", "Wavevectors q are in the reciprocal axes of the conventional cell.", "The remaining notes are on the crystal's structure and ground state.", "The crystal's structure is within 0.1 Å of space group C2/m.", "r²SCAN can choose the wrong magnetic order, or give one to a crystal that really has none."], "caution": "Some of these results are doubtful; see the notes after them.", "structure": {"cell": {"a": 5.858, "b": 5.866, "c": 5.868, "alpha": 62.59, "beta": 62.58, "gamma": 62.62}, "sites": [["Ca", "1a", 0, 0, 0], ["Nb", "1h", 0.5, 0.5, 0.5], ["F", "2i", 0.2578, 0.7441, 0.2747], ["F", "2i", 0.2614, 0.2718, 0.7525], ["F", "2i", 0.2731, 0.7369, 0.7321]], "relaxed_in": "r²SCAN", "starting_structure": "a guess, made by putting other elements into another crystal's structure, and relaxing or resizing it with learned potentials"}, "values": {"has_imaginary_modes": null, "highest_frequency_cm-1": 650, "optical_frequencies_at_gamma_cm-1": [10, 18, 21, 112, 112, 140, 179, 204, 206, 207, 212, 212, 276, 290, 294, 296, 298, 493, 523, 524, 643], "highest_longitudinal_frequency_at_gamma_cm-1": 650, "frequencies_at_zone_boundary_cm-1": {"q = (0, 1/2, 1/2)": [13, 38, 42, 68, 92, 93, 122, 125, 146, 170, 171, 185, 190, 196, 224, 246, 293, 309, 324, 493, 502, 529, 538, 628], "q = (1/2, 1/2, 0)": [17, 38, 42, 68, 92, 93, 120, 124, 149, 167, 171, 186, 187, 199, 224, 253, 292, 308, 325, 490, 503, 529, 537, 627], "q = (1/2, 0, 1/2)": [21, 38, 42, 68, 91, 93, 121, 124, 148, 167, 171, 186, 187, 199, 224, 251, 292, 308, 324, 491, 502, 529, 537, 627], "q = (0, 1/2, 0)": [47, 51, 57, 85, 92, 115, 126, 140, 154, 174, 200, 203, 216, 222, 233, 250, 266, 269, 278, 302, 496, 522, 637, 644], "q = (0, 0, 1/2)": [47, 52, 57, 83, 93, 118, 125, 139, 155, 172, 200, 203, 216, 222, 233, 249, 267, 268, 280, 303, 496, 522, 637, 644], "q = (1/2, 0, 0)": [47, 50, 56, 90, 90, 112, 123, 143, 154, 181, 193, 208, 217, 227, 227, 251, 266, 272, 274, 301, 496, 523, 637, 644], "q = (1/2, 1/2, 1/2)": [53, 54, 59, 99, 100, 122, 129, 143, 147, 168, 177, 189, 226, 230, 235, 244, 247, 277, 307, 308, 522, 523, 618, 635]}, "dispersion_cm-1": {"(ζ, 0, 0)": {"ζ = 0": [0, 0, 0, 10, 18, 21, 112, 122, 140, 182, 204, 207, 212, 212, 240, 276, 290, 294, 297, 306, 497, 523, 643, 646], "ζ = 1/8*": [18, 19, 27, 38, 42, 50, 111, 124, 142, 182, 204, 207, 209, 213, 242, 272, 286, 293, 293, 304, 497, 523, 642, 646], "ζ = 1/4*": [35, 36, 44, 68, 71, 86, 109, 129, 146, 183, 200, 206, 208, 215, 249, 260, 279, 281, 288, 300, 496, 523, 639, 646], "ζ = 3/8*": [45, 46, 53, 85, 87, 110, 113, 137, 151, 184, 194, 208, 210, 220, 242, 258, 263, 274, 280, 300, 496, 523, 638, 644], "ζ = 1/2": [47, 50, 56, 90, 90, 112, 123, 143, 154, 181, 193, 208, 217, 227, 227, 251, 266, 272, 274, 301, 496, 523, 637, 644]}, "(0, ζ, 0)": {"ζ = 0": [0, 0, 0, 10, 18, 21, 112, 122, 140, 182, 205, 207, 212, 212, 238, 278, 290, 294, 296, 306, 496, 524, 643, 647], "ζ = 1/8*": [17, 22, 27, 39, 42, 48, 111, 123, 141, 182, 203, 208, 210, 213, 241, 274, 288, 291, 293, 304, 496, 523, 642, 647], "ζ = 1/4*": [35, 37, 44, 69, 70, 86, 111, 127, 145, 183, 199, 205, 209, 216, 246, 262, 279, 283, 287, 301, 496, 523, 639, 646], "ζ = 3/8*": [44, 48, 54, 83, 87, 110, 117, 135, 151, 178, 201, 203, 207, 223, 240, 258, 263, 277, 280, 301, 496, 522, 638, 645], "ζ = 1/2": [47, 51, 57, 85, 92, 115, 126, 140, 154, 174, 200, 203, 216, 222, 233, 250, 266, 269, 278, 302, 496, 522, 637, 644]}, "(0, 0, ζ)": {"ζ = 0": [0, 0, 0, 10, 18, 21, 112, 122, 140, 182, 206, 207, 212, 212, 237, 280, 290, 294, 296, 306, 496, 524, 643, 647], "ζ = 1/8*": [18, 22, 27, 38, 42, 49, 111, 123, 141, 182, 203, 207, 211, 213, 239, 275, 288, 290, 293, 304, 496, 523, 642, 647], "ζ = 1/4*": [35, 37, 45, 68, 70, 86, 112, 127, 145, 182, 199, 205, 209, 217, 244, 264, 279, 284, 287, 301, 496, 523, 639, 646], "ζ = 3/8*": [44, 48, 54, 81, 88, 112, 117, 134, 151, 177, 202, 203, 205, 224, 239, 259, 262, 277, 281, 302, 496, 522, 638, 645], "ζ = 1/2": [47, 52, 57, 83, 93, 118, 125, 139, 155, 172, 200, 203, 216, 222, 233, 249, 267, 268, 280, 303, 496, 522, 637, 644]}}, "density_of_states": {"bin_width_cm-1": 40, "percent_of_modes": [3, 14, 11, 10, 12, 12, 8, 10, 1, 1, 0, 0, 3, 5, 1, 6, 1]}, "mean_frequency_cm-1": 240, "mean_frequency_by_element_cm-1": {"Ca": 238, "Nb": 257, "F": 238}, "debye_temperature_of_the_mean_frequency_K": 461, "widest_gap_cm-1": 12, "branch_groups": [{"branches": 9, "range_cm-1": [0, 155], "kinetic_energy_percent": {"F": 83, "Nb": 14}}, {"branches": 15, "range_cm-1": [167, 650], "kinetic_energy_percent": {"F": 70, "Ca": 18, "Nb": 12}}], "zero_point_energy_meV_per_atom": 44.7, "vibrational_free_energy_meV_per_atom": {"50 K": 44, "100 K": 40, "200 K": 23, "298 K": -3, "600 K": -124, "1000 K": -343}, "vibrational_entropy_J_per_K_mol_atoms": {"50 K": 4.0, "100 K": 10.6, "200 K": 21.7, "298 K": 29.9, "600 K": 46.0, "1000 K": 58.4}, "isochoric_heat_capacity_J_per_K_mol_atoms": {"50 K": 6.4, "100 K": 12.8, "200 K": 19.1, "298 K": 21.6, "600 K": 24.0, "1000 K": 24.6}, "isochoric_specific_heat_at_298_K_J_per_g_K": 0.701, "mean_on_site_force_constant_N_per_m": {"Ca": 148, "Nb": 549, "F": 99}, "rms_displacement_along_one_axis_at_298_K_Å": null, "rms_displacement_along_one_axis_at_0_K_Å": null, "rms_displacement_by_axis_at_298_K_Å": null}, "ground_state": {"method": "r²SCAN", "program": "dft", "energy_above_hull_meV_per_atom": 28, "magnetic_order": "ferromagnetic", "kind_of_order_is_decided_in_this_method": false}, "notes_on_the_results": {"notes": ["For the interpolation, each force constant, apart from the dipoles' part, which is summed by Ewald's method, is shared among its pair's periodic images, with weights that fall as the seventh power of their distance, and the shares are then adjusted to meet Born and Huang's conditions of rotational invariance and zero stress. That leaves the modes at the superlattice's own wavevectors as they were calculated.", "Calculated apart, the lowest mode is 12 cm⁻¹ at q = (0, 1/5, 1/5), where the interpolation gives 13, and 37 cm⁻¹ at q = (1/5, 1/5, 2/5), where the interpolation gives 37, and 16 cm⁻¹ at q = (1/8, 0, 1/8), where the interpolation gives 15.", "No mode is imaginary at the wavevectors that were calculated. Between them the interpolation dips to 4i cm⁻¹ in a few modes, which is probably its own error.", "The mode of 10 cm⁻¹ at Γ is within the calculation's noise of zero, and so might be imaginary.", "The zone's boundary is listed only where a wave doubles the cell. The softest mode there has 100% of its kinetic energy on F. F moves furthest.", "The displacements are unsettled and may be far off, and the sums at 50 to 200 K are less sure than the rest, since they rest on the longest waves, which the interpolation makes too soft.", "The forces are those of its calculated ferromagnetic order at 0 K.", "The dispersion's lines are in the reciprocal axes of the conventional cell, and run from Γ up to the wave that doubles the primitive cell. A point with * is interpolated, which is least sure for the lowest branches, and can make a real mode imaginary, or an imaginary one real. At ζ = 0 the longitudinal modes have their shift for that direction. Here the interpolation may well make the lowest modes too soft.", "The remaining notes are on the crystal's structure and ground state.", "The crystal's relaxation began in space group R-3 with 8 atoms in the primitive cell, and didn't keep that symmetry.", "The magnetic order is undecided, since the lowest states are too close to rank with confidence.", "The gap depends on the order: in r²SCAN and on the same k-points, another state, with opposed spins and no net moment, has a gap that is 0.05 eV wider.", "Without a U, the gap in r²SCAN of a compound with moments on an open d shell can be several times too narrow."]}, "run_times": {"this_property": ["r²SCAN single point, 163 runs (spin-polarised): from 17 s (8 atoms, 384 k-points) to 4.2 min (40 atoms, 80 k-points) on 16 vCPUs, summing to 3.6 h.", "PBEsol+U single point, 4 runs (16 atoms, spin-polarised): from 10 s (24 k-points, light settings) to 23 s (36 k-points) on 4 vCPUs (AMD EPYC), summing to 56 s.", "PBEsol+U single point (8 atoms, 252 k-points, spin-polarised): 12 s on 16 vCPUs (AMD EPYC).", "PBEsol+U search for the lowest filling of the orbitals, 2 runs (16 atoms, 8 k-points, spin-polarised, light settings): 7 to 31 s each on 4 vCPUs (AMD EPYC).", "PBEsol+U relaxation, 2 runs (16 atoms, spin-polarised): 18 s (126 k-points, 2 steps) and 22 s (36 k-points, 11 steps) on 16 vCPUs (AMD EPYC).", "PBEsol+U single point with band energies, 2 runs (8 atoms, 252 k-points, spin-polarised): 14 s (bands at 229 k-points) and 16 s (bands at 88 k-points) on 16 vCPUs (AMD EPYC).", "PBEsol+U DFPT permittivity and Born charges with their ground state (8 atoms, 5×5×5 k-mesh, further k-points of its own for the field's response, spin-polarised): 71 s on 16 vCPUs (AMD EPYC).", "phonopy, phonon spectrum and thermal properties from given force constants (8 atoms): 2 s on 4 vCPUs (AMD EPYC).", "phonopy, phonon spectrum and thermal properties from given force constants (8 atoms): 24 s on 1 vCPU (Intel Xeon).", "phonopy, phonon density of states from given force constants (8 atoms): 10 s on 1 vCPU (Intel Xeon).", "phonopy, phonon dispersion from given force constants (8 atoms): 1 s on 1 vCPU (Intel Xeon).", "Together these used 58 vCPU-hours."]}}